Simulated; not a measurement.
{"formula": "ThPaN3", "space_group": "Pnma", "property": "effective masses", "method": {"name": "r²SCAN without spin–orbit coupling or phonons, as the bare bands' conductivity masses, averaged over each edge's carriers at 300 K", "program": "The DFT code and BoltzTraP2 26.3.1"}, "notes": ["A carrier's mass is the harmonic mean over directions.", "The distance to the next band is the least at one k-point, among the states within 0.1 eV of the edge.", "In reality an actinide's 5f bands are much changed by spin–orbit coupling and by correlation, which are left out, so the figures for any edge that is made of them are only a rough guide.", "Coordinates of k are in the reciprocal axes of the conventional cell.", "The remaining notes are on the crystal's structure and ground state.", "Few compounds of Pa have been made, so a missing competing phase is likelier than usual.", "The gap in r²SCAN is typically 20 to 30% too narrow, by our tests.", "With spin–orbit coupling a gap in r²SCAN is usually too narrow, so it needn't be nearer the real one than the gap without."], "caution": "Some of these results are doubtful; see the notes after them.", "structure": {"cell": {"a": 6.088, "b": 8.726, "c": 5.944}, "sites": [["Th", "4c", 0.0434, 0.25, 0.4878], ["Pa", "4a", 0, 0, 0], ["N", "4c", 0.4378, 0.25, 0.6308], ["N", "8d", 0.192, 0.5707, 0.696]], "relaxed_in": "r²SCAN", "starting_structure": "a guess, made by putting other elements into another crystal's structure, and relaxing or resizing it with learned potentials"}, "values": {"electron_mass_mₑ": 6.6, "electron_masses_by_direction_mₑ": {"along c": 4.4, "along a": 7.8, "along b": 10}, "electron_density_of_states_mass_mₑ": 12, "effective_density_of_conduction_states_at_300_K_per_cm3": 1e+21, "conduction_bottom_at": "near k = (0, 0, 0.39)", "distance_to_the_next_conduction_band_eV": 0.0, "hole_mass_mₑ": 1.1, "hole_masses_by_direction_mₑ": {"along c": 0.78, "along a": 0.96, "along b": 2.4}, "hole_density_of_states_mass_mₑ": 2.4, "effective_density_of_valence_states_at_300_K_per_cm3": 9.4e+19, "valence_top_at": "near k = (0.2, 0.11, 0)", "distance_to_the_next_valence_band_eV": 0.17}, "ground_state": {"method": "r²SCAN", "program": "dft", "energy_above_hull_meV_per_atom": 0, "magnetic_order": "none"}, "notes_on_the_results": {"notes": ["HSE06 puts the conduction bottom near k = (0.2, 0, 0), so the electrons' masses may differ from these.", "HSE06 puts the valence top near k = (0.2, 0, 0), so the holes' masses may differ from these.", "With spin–orbit coupling the valence top is at Γ, so the holes' masses may differ from these.", "A check of the slopes at some points suggests that the interpolation makes the electrons about 12% too heavy."], "on_the_method": {"known_error": "We have no test on bands as narrow as its electrons', whose masses depend strongly on the functional, and whose real carriers often hop as small polarons."}}, "run_times": {"this_property": ["r²SCAN single point with band energies, 6 runs (20 atoms, 36 k-points): from 5 s (bands at 42 k-points) to 44 s (bands at 320 k-points) on 16 vCPUs, summing to 2.2 min.", "r²SCAN single point with band energies (20 atoms, 36 k-points, bands at 2 k-points): 14 s on 4 vCPUs (Intel Xeon).", "BoltzTraP2, band interpolation and Boltzmann transport (20 atoms, 15 bands, 542 irreducible k-points): 16 s on 4 vCPUs (AMD EPYC).", "Together these used 37 vCPU-minutes."]}}